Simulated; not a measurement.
{"material": "P-3c1 Mg₄Nb₂O₉(0001) on P-3m1 HfSe₂(0001)", "family": "junctions of semiconductors and insulators", "design": {"substrate": "HfSe2", "film": "Mg4Nb2O9", "fit": 1}, "method": "One abrupt interface between two stoichiometric slabs in vacuum, at 0 K, with the film strained to the substrate. Indices are on the axes of each space group's standard setting. Each crystal was relaxed beforehand in r²SCAN+rVV10 in VASP. The learned potential PET-MAD ranked its faces and endings, and with D3 chose the arrangement, and but for magnetic metals and some other magnets set the film's thinning and inner displacements and each slab's far face, which DFT holds as they are. r²SCAN+rVV10 in our DFT code (PAW, 480 eV, dipole correction) relaxed up to 6 Å on each side of the interface, and the same atoms of each slab alone, for up to three pairs of endings. The values are those of the pair with the highest work of separation less the cost of its two cuts, which is the potential's less what the bare slabs gain in DFT. Band edges are those of the unstrained bulk crystals in HSE06, plus any spin–orbit shift from r²SCAN in VASP, lined up by the atoms' potentials in each slab's middle, and followed to the interface along any field there.", "check_against_measurements": {"summary": "The valence offsets were compared with published measurements on 103 pairs, whatever face was measured, and the conduction offsets on 40, many of them derived from measured gaps. They were 0.91 and 0.93 eV off (root mean square). Half of the valence offsets were within 0.38 eV, but 19 missed by over 1 eV, and the worst by 3.9 eV. Sorted afterwards, those with a face that is said to be made neutral by a partly filled plane, or with a warning of a field, did no better than predicting no change, and those with a gap of over 6 eV were about 1.2 eV off. The work and the dipole are unchecked. About a fifth of the library was added after this comparison: most of its magnets, ordered alloys and semimetals, every crystal of over 24 atoms, and those with Pr, Nd or a noble gas.", "properties": {"valence offset": {"bar": "missed, with a mean error in a change of 0.92 eV, against a bar of 0.35 and 1.76 for predicting no change", "least_change_taken_as_resolved": "0.95 eV"}, "conduction offset": {"bar": "missed, with a mean error in a change of 0.70 eV, against a bar of 0.35 and 1.42 for predicting no change", "least_change_taken_as_resolved": "0.95 eV"}}}, "warnings": ["Only those faces of Mg₄Nb₂O₉ that have small cells were tried, so it may have one of lower energy.", "Nothing tests how far the two crystals would react in time, or whether this interface could be grown. Other faces, endings or oxygen contents can give very different values."], "substrate": {"formula": "HfSe2", "space_group": "P-3m1", "lattice_lengths_A": [3.755, 3.755, 6.19], "face": "(0001)", "cells_in_the_ending": 1, "outer_planes_before_relaxing": "Se, Hf at 1.6 Å", "on_the_relaxed_bare_face": "each element's outermost atom lies at a depth of 0.0 Å for Se and 1.6 Å for Hf", "hse06_gap_eV": 1.0, "r2scan_rvv10_gap_without_spin_orbit_coupling_eV": 0.78, "spin_orbit_coupling_included": true, "bare_ionisation_energy_eV": 5.87, "bare_electron_affinity_eV": 4.87}, "film": {"formula": "Mg4Nb2O9", "space_group": "P-3c1", "lattice_lengths_A": [5.138, 5.138, 13.939], "face": "(0001)", "cells_in_the_ending": 1, "outer_planes_before_relaxing": "Mg, O₃ at 0.9 Å, Nb at 1.7 Å, Mg at 2.4 Å", "on_the_relaxed_bare_face": "each element's outermost atom lies at a depth of 0.0 Å for Mg, 0.4 Å for O and 1.3 Å for Nb", "note": "The lattice lengths are the unstrained crystal's, and the bare levels the strained film's.", "hse06_gap_eV": 5.25, "r2scan_rvv10_gap_without_spin_orbit_coupling_eV": 4.14, "spin_orbit_coupling_included": true, "bare_ionisation_energy_eV": 5.64, "bare_electron_affinity_eV": 0.4}, "fit": "4 cells of Mg₄Nb₂O₉(0001) on 7 of HfSe₂(0001), with [2-1-10] along [5-4-10], in 85.5 Å² and 264 atoms; the film is strained by −3.3% and −3.3% in the plane and +2.4% along its normal", "values": {"valence_offset_eV": -0.18, "conduction_offset_eV": 4.07, "work_of_separation_J_per_m2": 0.4, "shortest_distance_across_A": 2.77, "interface_dipole_eV": -0.4, "alignment": "straddling (type I), with the lower conduction edge in HfSe₂ and the higher valence edge in HfSe₂"}, "standard_errors": {}, "definitions": {"valence_offset_eV": "The film's valence edge less the substrate's.", "conduction_offset_eV": "The film's conduction edge less the substrate's.", "work_of_separation_J_per_m2": "The energy to part the interface into two relaxed slabs, with the film still strained.", "shortest_distance_across_A": "The shortest distance between an atom of the substrate and one of the film.", "interface_dipole_eV": "How far joining raises the film's levels against the substrate's, from where a common vacuum level puts them."}, "search": ["the learned potential PET-MAD, with D3's dispersion, relaxed 32 placings, and has a work of separation of 0.70 J/m² for this one", "HfSe₂ ends, before relaxing and in one cell of its face, in Se, Hf at 1.6 Å", "Mg₄Nb₂O₉ ends, before relaxing and in one cell of its face, in Mg, O₃ at 0.9 Å, Nb at 1.7 Å, Mg at 2.4 Å"], "other_endings": [], "bonding": "shortest distance across 2.77 Å (Mg–Se, the film's atom first); contacts within 1.17 times their covalent radii and 0.7 Å of both atoms' shortest: Mg–Se 3.5 per nm² at 2.77–2.97 Å", "structure": {"cell_A": [[-1.877, 9.755, 0.0], [-7.51, -6.503, 0.0], [0.0, 0.0, 57.6]], "symbols": "Se Hf Se Se Hf Se Se Hf Se Se Hf Se Se Hf Se Se Hf Se Se Hf Se Se Hf Se Se Hf Se Se Hf Se Se Hf Se Se Hf Se Se Hf Se Se Hf Se Se Hf Se Se Hf Se Se Hf Se Se Hf Se Se Hf Se Se Hf Se Se Hf Se Se Hf Se Se Hf Se Se Hf Se Se Hf Se Se Hf Se Se Hf Se Se Hf Se Mg O O O Nb Mg O O O Mg Nb O O O Mg Mg O O O Nb Mg O O O Mg Nb O O O Mg Mg O O O Nb Mg O O O Mg Nb O O O Mg Mg O O O Nb Mg O O O Mg Nb O O O Mg Mg O O O Nb Mg O O O Mg Nb O O O Mg Mg O O O Nb Mg O O O Mg Nb O O O Mg Mg O O O Nb Mg O O O Mg Nb O O O Mg Mg O O O Nb Mg O O O Mg Nb O O O Mg Mg O O O Nb Mg O O O Mg Nb O O O Mg Mg O O O Nb Mg O O O Mg Nb O O O Mg Mg O O O Nb Mg O O O Mg Nb O O O Mg Mg O O O Nb Mg O O O Mg Nb O O O Mg", "substrate_atoms": 84, "positions_from_the_learned_potential_A": [[-3.76, -2.17, 6.61], [-5.64, -3.26, 8.16], [-5.63, -1.08, 9.71], [-3.75, -2.17, 12.82], [-5.63, -3.25, 14.37], [-5.63, -1.08, 15.93], [-3.75, -2.17, 19.01], [-5.63, -3.25, 20.56], [-5.63, -1.08, 22.12], [-3.76, -2.19, 25.19], [-5.63, -3.31, 26.73], [-5.63, -1.14, 28.32], [-5.63, 1.08, 6.61], [-7.51, -0.01, 8.16], [-7.51, 2.17, 9.71], [-5.63, 1.08, 12.82], [-7.51, -0.0, 14.37], [-7.51, 2.17, 15.93], [-5.63, 1.08, 19.01], [-7.51, -0.0, 20.56], [-7.51, 2.17, 22.12], [-5.63, 1.05, 25.21], [-7.5, -0.05, 26.74], [-7.5, 2.14, 28.29], [-1.88, 1.08, 6.61], [-3.76, -0.01, 8.16], [-3.76, 2.17, 9.71], [-1.88, 1.08, 12.82], [-3.75, -0.0, 14.37], [-3.75, 2.17, 15.93], [-1.88, 1.08, 19.01], [-3.75, -0.0, 20.56], [-3.75, 2.17, 22.12], [-1.88, 1.05, 25.19], [-3.75, -0.02, 26.75], [-3.75, 2.14, 28.34], [-3.76, 4.33, 6.61], [-5.64, 3.25, 8.16], [-5.63, 5.42, 9.71], [-3.75, 4.34, 12.82], [-5.63, 3.25, 14.37], [-5.63, 5.42, 15.93], [-3.75, 4.34, 19.01], [-5.63, 3.25, 20.56], [-5.63, 5.42, 22.12], [-3.74, 4.32, 25.2], [-5.59, 3.24, 26.74], [-5.63, 5.39, 28.32], [-7.51, 4.33, 6.61], [-1.88, 9.75, 8.16], [-7.51, -4.33, 9.71], [-7.51, 4.34, 12.82], [0.0, 0.0, 14.37], [-7.51, -4.34, 15.93], [-7.51, 4.34, 19.01], [0.0, 0.0, 20.56], [-7.51, -4.34, 22.12], [-7.5, 4.29, 25.19], [-1.89, 9.75, 26.74], [-7.5, -4.37, 28.33], [-7.51, -2.17, 6.61], [-1.88, 3.25, 8.16], [-1.88, 5.42, 9.71], [-7.51, -2.17, 12.82], [-1.88, 3.25, 14.37], [-1.88, 5.42, 15.93], [-7.51, -2.17, 19.01], [-1.88, 3.25, 20.56], [-1.88, 5.42, 22.12], [-7.52, -2.2, 25.21], [-1.88, 3.19, 26.75], [-1.89, 5.4, 28.3], [-1.88, 7.59, 6.61], [-3.76, 6.5, 8.16], [-1.88, -1.08, 9.71], [-1.88, 7.59, 12.82], [-3.75, 6.5, 14.37], [-1.88, -1.08, 15.93], [-1.88, 7.59, 19.01], [-3.75, 6.5, 20.56], [-1.88, -1.08, 22.12], [-1.87, 7.56, 25.22], [-3.79, 6.5, 26.73], [-1.87, -1.1, 28.33], [-6.62, -5.33, 50.99], [-5.19, 1.67, 50.52], [-7.84, 1.31, 50.51], [-6.83, 3.79, 50.51], [-1.92, 8.22, 49.64], [-6.62, 2.26, 49.1], [-0.71, 1.9, 48.14], [-8.32, 2.68, 48.14], [-6.13, 0.58, 48.14], [-6.62, -5.33, 47.24], [-1.92, 8.22, 46.62], [-7.02, 3.96, 45.77], [-6.95, -3.81, 45.77], [-0.25, 0.14, 45.77], [-6.62, 2.26, 44.77], [-6.62, -5.33, 44.37], [-8.09, 2.73, 43.36], [-6.29, 0.75, 43.36], [-5.47, 3.3, 43.36], [-1.92, 8.22, 42.52], [-6.62, 2.26, 41.87], [-0.32, -0.1, 41.0], [-6.78, 4.01, 41.0], [-8.05, 1.24, 41.0], [-6.62, -5.33, 40.13], [-1.92, 8.22, 39.48], [-0.56, 1.72, 38.64], [-5.42, -4.34, 38.64], [-8.24, 2.9, 38.64], [-6.62, 2.26, 37.63], [-6.62, -5.33, 37.23], [-5.17, 1.72, 36.23], [-7.81, 1.28, 36.23], [-6.87, 3.79, 36.23], [-1.92, 8.22, 35.36], [-6.62, 2.27, 34.74], [-0.69, 1.9, 33.87], [-8.34, 2.7, 33.87], [-6.14, 0.56, 33.88], [-6.61, -5.33, 32.87], [-1.94, 8.23, 32.35], [-7.0, 3.98, 31.5], [-6.95, -3.79, 31.51], [-0.25, 0.11, 31.48], [-6.65, 2.25, 30.86], [-7.56, -0.45, 50.99], [-4.25, -3.21, 50.52], [-6.9, -3.56, 50.51], [-5.89, -1.09, 50.51], [-0.98, 3.34, 49.64], [-5.68, -2.62, 49.1], [-1.65, 6.77, 48.14], [-7.38, -2.2, 48.14], [-5.2, -4.3, 48.14], [-7.56, -0.45, 47.24], [-0.99, 3.35, 46.62], [-6.08, -0.92, 45.77], [-7.88, 1.06, 45.77], [-1.19, 5.02, 45.77], [-5.68, -2.62, 44.77], [-7.55, -0.45, 44.37], [-7.15, -2.14, 43.36], [-5.35, -4.13, 43.36], [-4.53, -1.58, 43.36], [-0.98, 3.34, 42.52], [-5.68, -2.62, 41.87], [-1.26, 4.78, 41.0], [-5.84, -0.87, 41.0], [-7.11, -3.64, 41.0], [-7.55, -0.45, 40.13], [-0.98, 3.35, 39.48], [-1.5, 6.6, 38.64], [-6.36, 0.54, 38.64], [-7.3, -1.97, 38.64], [-5.68, -2.62, 37.63], [-7.56, -0.45, 37.23], [-4.23, -3.16, 36.23], [-6.87, -3.6, 36.23], [-5.94, -1.09, 36.23], [-0.98, 3.35, 35.36], [-5.68, -2.62, 34.74], [-1.64, 6.78, 33.88], [-7.39, -2.19, 33.89], [-5.2, -4.32, 33.87], [-7.56, -0.45, 32.91], [-0.98, 3.32, 32.35], [-6.07, -0.9, 31.55], [-7.92, 1.06, 31.54], [-1.18, 4.98, 31.55], [-5.68, -2.58, 30.82], [-2.86, -2.08, 50.99], [-1.44, 4.92, 50.52], [-4.09, 4.57, 50.51], [-3.07, 7.04, 50.51], [-5.68, 4.97, 49.64], [-2.86, 5.51, 49.1], [-4.46, -1.36, 48.14], [-4.56, 5.93, 48.14], [-2.38, 3.83, 48.14], [-2.86, -2.08, 47.24], [-5.68, 4.97, 46.62], [-3.27, 7.21, 45.77], [-3.19, -0.56, 45.77], [-4.01, -3.11, 45.77], [-2.86, 5.51, 44.77], [-2.86, -2.07, 44.37], [-4.34, 5.99, 43.36], [-2.53, 4.0, 43.36], [-1.72, 6.55, 43.36], [-5.68, 4.97, 42.52], [-2.86, 5.51, 41.87], [-4.08, -3.35, 41.0], [-3.03, 7.26, 41.0], [-4.29, 4.49, 41.0], [-2.86, -2.07, 40.13], [-5.68, 4.97, 39.48], [-4.31, -1.53, 38.64], [-1.67, -1.09, 38.64], [-4.48, 6.16, 38.64], [-2.86, 5.51, 37.63], [-2.86, -2.07, 37.23], [-1.41, 4.97, 36.23], [-4.05, 4.53, 36.23], [-3.12, 7.04, 36.23], [-5.68, 4.97, 35.35], [-2.87, 5.51, 34.73], [-4.44, -1.34, 33.88], [-4.58, 5.95, 33.87], [-2.39, 3.8, 33.87], [-2.87, -2.07, 32.87], [-5.67, 4.98, 32.33], [-3.25, 7.22, 31.5], [-3.22, -0.54, 31.49], [-4.02, -3.13, 31.5], [-2.83, 5.51, 30.85], [-3.8, 2.8, 50.99], [-0.5, 0.04, 50.52], [-3.15, -0.31, 50.51], [-2.13, 2.16, 50.51], [-4.74, 0.09, 49.64], [-1.92, 0.63, 49.1], [-5.4, 3.52, 48.14], [-3.63, 1.06, 48.14], [-1.44, -1.05, 48.14], [-3.8, 2.8, 47.24], [-4.74, 0.09, 46.62], [-2.33, 2.33, 45.77], [-4.13, 4.32, 45.77], [-4.95, 1.76, 45.77], [-1.92, 0.64, 44.77], [-3.8, 2.8, 44.37], [-3.4, 1.11, 43.36], [-1.6, -0.88, 43.36], [-0.78, 1.68, 43.36], [-4.74, 0.09, 42.52], [-1.92, 0.64, 41.87], [-5.02, 1.53, 41.0], [-2.09, 2.39, 41.0], [-3.36, -0.38, 41.0], [-3.8, 2.8, 40.13], [-4.74, 0.09, 39.48], [-5.25, 3.34, 38.64], [-2.61, 3.79, 38.64], [-3.54, 1.28, 38.64], [-1.92, 0.64, 37.63], [-3.8, 2.8, 37.23], [-0.47, 0.1, 36.23], [-3.12, -0.35, 36.23], [-2.18, 2.16, 36.23], [-4.74, 0.09, 35.36], [-1.93, 0.64, 34.74], [-5.38, 3.53, 33.86], [-3.64, 1.08, 33.87], [-1.45, -1.06, 33.87], [-3.8, 2.81, 32.86], [-4.74, 0.11, 32.35], [-2.29, 2.34, 31.47], [-4.15, 4.33, 31.48], [-4.96, 1.74, 31.5], [-1.92, 0.62, 30.78]], "relaxed_positions_A": [[-3.76, -2.17, 6.61], [-5.64, -3.26, 8.16], [-5.63, -1.08, 9.71], [-3.75, -2.17, 12.82], [-5.63, -3.25, 14.37], [-5.63, -1.08, 15.93], [-3.75, -2.17, 19.01], [-5.63, -3.25, 20.56], [-5.63, -1.08, 22.12], [-3.77, -2.18, 25.22], [-5.64, -3.3, 26.77], [-5.65, -1.12, 28.34], [-5.63, 1.08, 6.61], [-7.51, -0.01, 8.16], [-7.51, 2.17, 9.71], [-5.63, 1.08, 12.82], [-7.51, 0.0, 14.37], [-7.51, 2.17, 15.93], [-5.63, 1.08, 19.01], [-7.51, 0.0, 20.56], [-7.51, 2.17, 22.12], [-5.63, 1.05, 25.22], [-7.51, -0.04, 26.75], [-7.52, 2.13, 28.31], [-1.88, 1.08, 6.61], [-3.76, -0.01, 8.16], [-3.76, 2.17, 9.71], [-1.88, 1.08, 12.82], [-3.75, 0.0, 14.37], [-3.75, 2.17, 15.93], [-1.88, 1.08, 19.01], [-3.75, 0.0, 20.56], [-3.75, 2.17, 22.12], [-1.9, 1.05, 25.22], [-3.76, -0.02, 26.8], [-3.77, 2.15, 28.36], [-3.76, 4.33, 6.61], [-5.64, 3.25, 8.16], [-5.63, 5.42, 9.71], [-3.75, 4.34, 12.82], [-5.63, 3.25, 14.37], [-5.63, 5.42, 15.93], [-3.75, 4.34, 19.01], [-5.63, 3.25, 20.56], [-5.63, 5.42, 22.12], [-3.75, 4.31, 25.21], [-5.61, 3.23, 26.77], [-5.64, 5.38, 28.34], [-7.51, 4.33, 6.61], [-1.88, 9.75, 8.16], [-7.51, -4.33, 9.71], [-7.51, 4.34, 12.82], [0.0, 0.0, 14.37], [-7.51, -4.34, 15.93], [-7.51, 4.34, 19.01], [0.0, 0.0, 20.56], [-7.51, -4.34, 22.12], [-7.52, 4.3, 25.21], [-1.9, 9.74, 26.77], [-7.51, -4.38, 28.35], [-7.51, -2.17, 6.61], [-1.88, 3.25, 8.16], [-1.88, 5.42, 9.71], [-7.51, -2.17, 12.82], [-1.88, 3.25, 14.37], [-1.88, 5.42, 15.93], [-7.51, -2.17, 19.01], [-1.88, 3.25, 20.56], [-1.88, 5.42, 22.12], [-7.53, -2.21, 25.22], [-1.89, 3.2, 26.79], [-1.88, 5.39, 28.31], [-1.88, 7.59, 6.61], [-3.76, 6.5, 8.16], [-1.88, -1.08, 9.71], [-1.88, 7.59, 12.82], [-3.75, 6.5, 14.37], [-1.88, -1.08, 15.93], [-1.88, 7.59, 19.01], [-3.75, 6.5, 20.56], [-1.88, -1.08, 22.12], [-1.89, 7.56, 25.23], [-3.79, 6.48, 26.76], [-1.88, -1.12, 28.35], [-6.62, -5.33, 50.97], [-5.19, 1.67, 50.5], [-7.84, 1.32, 50.49], [-6.83, 3.79, 50.49], [-1.93, 8.22, 49.61], [-6.62, 2.26, 49.08], [-0.71, 1.9, 48.11], [-8.32, 2.69, 48.11], [-6.14, 0.58, 48.11], [-6.62, -5.32, 47.22], [-1.93, 8.23, 46.6], [-7.02, 3.96, 45.75], [-6.95, -3.81, 45.75], [-0.25, 0.14, 45.75], [-6.62, 2.26, 44.74], [-6.62, -5.32, 44.34], [-8.09, 2.74, 43.34], [-6.29, 0.75, 43.34], [-5.47, 3.31, 43.34], [-1.92, 8.23, 42.49], [-6.62, 2.27, 41.85], [-0.33, -0.09, 40.98], [-6.78, 4.02, 40.98], [-8.05, 1.25, 40.98], [-6.62, -5.32, 40.11], [-1.92, 8.23, 39.46], [-0.56, 1.72, 38.62], [-5.43, -4.34, 38.62], [-8.24, 2.91, 38.62], [-6.62, 2.27, 37.61], [-6.62, -5.32, 37.21], [-5.17, 1.72, 36.2], [-7.81, 1.28, 36.2], [-6.88, 3.79, 36.2], [-1.92, 8.22, 35.35], [-6.62, 2.27, 34.73], [-0.7, 1.89, 33.84], [-8.32, 2.7, 33.84], [-6.14, 0.58, 33.85], [-6.61, -5.32, 32.85], [-1.93, 8.23, 32.34], [-7.0, 4.01, 31.46], [-6.97, -3.81, 31.47], [-0.22, 0.1, 31.44], [-6.65, 2.26, 30.94], [-7.56, -0.45, 50.97], [-4.25, -3.2, 50.5], [-6.9, -3.56, 50.49], [-5.89, -1.08, 50.49], [-0.99, 3.35, 49.61], [-5.68, -2.61, 49.08], [-1.65, 6.78, 48.11], [-7.38, -2.19, 48.11], [-5.2, -4.3, 48.11], [-7.56, -0.45, 47.22], [-0.99, 3.35, 46.6], [-6.08, -0.92, 45.75], [-7.89, 1.07, 45.75], [-1.19, 5.02, 45.75], [-5.68, -2.61, 44.74], [-7.56, -0.44, 44.34], [-7.15, -2.14, 43.34], [-5.35, -4.12, 43.34], [-4.53, -1.57, 43.34], [-0.99, 3.35, 42.49], [-5.68, -2.61, 41.85], [-1.26, 4.79, 40.98], [-5.85, -0.86, 40.98], [-7.11, -3.63, 40.98], [-7.56, -0.44, 40.11], [-0.99, 3.35, 39.46], [-1.5, 6.6, 38.62], [-6.36, 0.54, 38.62], [-7.3, -1.97, 38.62], [-5.68, -2.61, 37.61], [-7.56, -0.44, 37.21], [-4.23, -3.15, 36.2], [-6.87, -3.6, 36.2], [-5.94, -1.09, 36.2], [-0.98, 3.35, 35.35], [-5.68, -2.61, 34.73], [-1.65, 6.78, 33.85], [-7.38, -2.19, 33.86], [-5.2, -4.3, 33.84], [-7.56, -0.45, 32.89], [-0.98, 3.33, 32.34], [-6.08, -0.87, 31.52], [-7.94, 1.04, 31.5], [-1.16, 4.98, 31.51], [-5.68, -2.59, 30.92], [-2.87, -2.07, 50.97], [-1.44, 4.92, 50.5], [-4.09, 4.57, 50.49], [-3.07, 7.04, 50.49], [-5.68, 4.97, 49.61], [-2.86, 5.52, 49.08], [-4.47, -1.35, 48.11], [-4.57, 5.94, 48.11], [-2.38, 3.83, 48.11], [-2.86, -2.07, 47.22], [-5.68, 4.97, 46.6], [-3.27, 7.21, 45.75], [-3.19, -0.56, 45.75], [-4.01, -3.11, 45.75], [-2.86, 5.52, 44.74], [-2.86, -2.07, 44.34], [-4.34, 5.99, 43.34], [-2.54, 4.0, 43.34], [-1.72, 6.56, 43.34], [-5.68, 4.97, 42.49], [-2.86, 5.52, 41.85], [-4.08, -3.34, 40.98], [-3.03, 7.27, 40.98], [-4.3, 4.5, 40.98], [-2.86, -2.07, 40.11], [-5.68, 4.98, 39.46], [-4.31, -1.53, 38.62], [-1.67, -1.08, 38.62], [-4.48, 6.16, 38.62], [-2.86, 5.52, 37.61], [-2.86, -2.07, 37.21], [-1.41, 4.98, 36.2], [-4.06, 4.53, 36.2], [-3.12, 7.04, 36.2], [-5.68, 4.98, 35.35], [-2.87, 5.51, 34.73], [-4.45, -1.35, 33.85], [-4.57, 5.95, 33.84], [-2.39, 3.82, 33.84], [-2.87, -2.07, 32.85], [-5.67, 4.98, 32.33], [-3.26, 7.26, 31.46], [-3.25, -0.56, 31.45], [-3.98, -3.14, 31.46], [-2.84, 5.52, 30.93], [-3.8, 2.8, 50.97], [-0.5, 0.05, 50.5], [-3.15, -0.31, 50.49], [-2.13, 2.17, 50.49], [-4.74, 0.1, 49.61], [-1.93, 0.64, 49.08], [-5.4, 3.53, 48.11], [-3.63, 1.06, 48.11], [-1.44, -1.04, 48.11], [-3.8, 2.81, 47.22], [-4.74, 0.1, 46.6], [-2.33, 2.34, 45.75], [-4.13, 4.32, 45.75], [-4.95, 1.77, 45.75], [-1.92, 0.64, 44.74], [-3.8, 2.81, 44.34], [-3.4, 1.11, 43.34], [-1.6, -0.87, 43.34], [-0.78, 1.68, 43.34], [-4.74, 0.1, 42.49], [-1.92, 0.64, 41.85], [-5.02, 1.53, 40.98], [-2.09, 2.39, 40.98], [-3.36, -0.38, 40.98], [-3.8, 2.81, 40.11], [-4.74, 0.1, 39.46], [-5.25, 3.35, 38.62], [-2.61, 3.79, 38.62], [-3.54, 1.28, 38.62], [-1.92, 0.64, 37.61], [-3.8, 2.81, 37.21], [-0.48, 0.1, 36.2], [-3.12, -0.35, 36.2], [-2.18, 2.17, 36.2], [-4.74, 0.1, 35.36], [-1.93, 0.64, 34.73], [-5.39, 3.53, 33.83], [-3.63, 1.08, 33.83], [-1.45, -1.05, 33.84], [-3.8, 2.81, 32.84], [-4.74, 0.11, 32.35], [-2.3, 2.37, 31.43], [-4.17, 4.32, 31.45], [-4.93, 1.74, 31.45], [-1.92, 0.62, 30.9]], "largest_force_eV_per_A": 0.038}, "notes_on_the_results": {"warnings": ["In the slab of Mg₄Nb₂O₉, the elements' potentials have shifted from the bulk's by amounts that differ by 0.26 eV, and their mean places its edges."]}, "run_times": ["structure search with the learned potential PET-MAD and D3 (264 atoms): 402 s on 16 vCPUs (AMD EPYC).", "r²SCAN+rVV10 potentials and edges of a bulk crystal in our DFT code, 2 runs (3 to 30 atoms): 3 to 8 s each on 16 vCPUs (AMD EPYC).", "HSE06 band edges of a bulk crystal in our DFT code (3 atoms): 6 s on 16 vCPUs (AMD EPYC).", "HSE06 band edges of a bulk crystal in our DFT code (30 atoms): 11 s on 60 vCPUs (AMD EPYC).", "r²SCAN+rVV10 relaxation of a slab in our DFT code, 3 runs (84 to 264 atoms): 61 to 1,770 s each on 16 vCPUs (AMD EPYC, Intel Xeon).", "r²SCAN+rVV10 single point of a slab in our DFT code (264 atoms): 707 s on 60 vCPUs (Intel Xeon).", "r²SCAN+rVV10 single point of a slab in our DFT code, 2 runs (84 to 180 atoms): 187 to 329 s each on 16 vCPUs (Intel Xeon)."]}